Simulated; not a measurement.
{"formula": "Fr2TlCuF6", "space_group": "Fm-3m", "property": "orbital make-up of the electronic states", "method": {"name": "r²SCAN, with Löwdin's projections of the states", "program": "our DFT code", "known_error": "In our tests on 61 crystals, our DFT code and VASP agreed within 0.05 eV on a centre and 1 point on a share nine times in ten, but another choice of orbitals often changes a share by 10 to 60% of itself, and typically moves a centre by 0.1 eV, or by 0.3 for an early metal's d and 0.7 for a metal's p."}, "notes": ["Our DFT code projects the states on free atoms' orbitals, made orthogonal by Löwdin's method, and our own script averages over energy, so counts and shares are approximate.", "A shell's centre is the mean energy of the middle 80% of its filled states, over all its element's atoms, and its marks are the means around their 10% and 90% points. Its count includes its share of the bonds, so a formally empty shell has one too.", "What a shell has below the lowest energy that is counted, as in the 2s bands of N, O and F, is left out, so its count can be short.", "Energies are from the valence-band top, and states are counted down to −12 eV, or −17 for Tl 6s. A shell may have gaps between its marks, so its centre is a mean and needn't be a level. Weight in a distant band can pull a mark far out, and the centre too.", "The shares of the highest filled and the lowest empty state are means over any states that are degenerate with them. Those within 0.3 eV can differ, since a flatter band nearby can outweigh that state.", "The rest of the states lies in shells that aren't named, such as most elements' outer s, or in no orbital, as between the atoms. Most metals' empty p shells aren't projected on, so their neighbours' counts and shares take in part of that weight.", "These states are calculated without spin–orbit coupling, which would split Tl 6p.", "The remaining notes are on the crystal's structure and ground state.", "Nearly all the compounds of Fr from which the hull is built are copies of like elements' compounds, so a missing competing phase is likelier than usual.", "r²SCAN can choose the wrong magnetic order, or give one to a crystal that really has none."], "caution": "The crystal's structure or ground state is in some doubt; see the notes after the results.", "structure": {"cell": {"a": 9.133}, "sites": [["Fr", "8c", 0.25, 0.25, 0.25], ["Tl", "4a", 0, 0, 0], ["Cu", "4b", 0.5, 0.5, 0.5], ["F", "24e", 0.2898, 0, 0]], "relaxed_in": "r²SCAN", "starting_structure": "a guess, made by putting other elements into another crystal's structure, with its cell estimated from like compounds, by learned potentials and a fit to DFT's volumes"}, "values": {"filled_shells": {"Tl 6s": {"electrons_per_atom": 1.8, "centre_eV": -2.49, "lower_mark_eV": -5.9, "upper_mark_eV": -0.3}, "Tl 6p": {"electrons_per_atom": 0.5, "centre_eV": -4.34, "lower_mark_eV": -5.7, "upper_mark_eV": -1.8}, "Cu 3d": {"electrons_per_atom": 8.7, "centre_eV": -3.7, "lower_mark_eV": -5.9, "upper_mark_eV": -1.6}, "F 2p": {"electrons_per_atom": 5.7, "centre_eV": -2.8, "lower_mark_eV": -5.1, "upper_mark_eV": -1.7}}, "shares_within_0.3_eV_of_the_valence_band_top_percent": {"F 2p": 47, "Tl 6s": 36, "Cu 3d": 13, "Tl 6p": 1, "the rest": 3}, "shares_within_0.3_eV_of_the_conduction_band_bottom_percent": {"Cu 3d": 56, "F 2p": 36, "Tl 6s": 3, "Tl 6p": 2, "the rest": 3}, "shares_of_the_highest_filled_state_percent": {"F 2p": 50, "Tl 6s": 38, "Cu 3d": 9, "the rest": 3}, "shares_of_the_lowest_empty_state_percent": {"Cu 3d": 60, "F 2p": 35, "Tl 6p": 3, "the rest": 3}}, "ground_state": {"method": "r²SCAN", "program": "our DFT code", "energy_above_hull_meV_per_atom": 27, "magnetic_order": "antiferromagnetic"}, "notes_on_the_results": {"notes": ["The remaining notes are on the crystal's structure and ground state.", "Without a U, the gap in r²SCAN of a compound with moments on an open d shell can be several times too narrow."]}, "run_times": {"this_property": ["Our DFT code, r²SCAN single point with density of states (20 atoms, 5×5×5 k-mesh, 10×10×10 k-mesh for the density of states, spin-polarised): 1.9 min on 16 vCPUs (Intel Xeon)."]}}